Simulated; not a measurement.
{"material": "P6₃/mmc Al₅C₃N(0001) on F-43m InAs(111)A", "family": "junctions of semiconductors and insulators", "design": {"substrate": "InAs", "film": "Al5C3N", "fit": 1}, "method": "One abrupt interface between two stoichiometric slabs in vacuum, at 0 K, with the film strained to the substrate. Indices are on the axes of each space group's standard setting. Each crystal was relaxed beforehand in r²SCAN+rVV10 in VASP. The learned potential PET-MAD ranked its faces and endings, and with D3 chose the arrangement, and but for magnetic metals and some other magnets set the film's thinning and inner displacements and each slab's far face, which DFT holds as they are. r²SCAN+rVV10 in our DFT code (PAW, 480 eV, dipole correction) relaxed up to 6 Å on each side of the interface, and the same atoms of each slab alone, for up to three pairs of endings. The values are those of the pair with the highest work of separation less the cost of its two cuts, which is the potential's less what the bare slabs gain in DFT. Band edges are those of the unstrained bulk crystals in HSE06, plus any spin–orbit shift from r²SCAN in VASP, lined up by the atoms' potentials in each slab's middle, and followed to the interface along any field there.", "check_against_measurements": {"summary": "The valence offsets were compared with published measurements on 103 pairs, whatever face was measured, and the conduction offsets on 40, many of them derived from measured gaps. They were 0.91 and 0.93 eV off (root mean square). Half of the valence offsets were within 0.38 eV, but 19 missed by over 1 eV, and the worst by 3.9 eV. Sorted afterwards, those with a face that is said to be made neutral by a partly filled plane, or with a warning of a field, did no better than predicting no change, and those with a gap of over 6 eV were about 1.2 eV off. The work and the dipole are unchecked. About a fifth of the library was added after this comparison: most of its magnets, ordered alloys and semimetals, every crystal of over 24 atoms, and those with Pr, Nd or a noble gas.", "properties": {"valence offset": {"bar": "missed, with a mean error in a change of 0.92 eV, against a bar of 0.35 and 1.76 for predicting no change", "least_change_taken_as_resolved": "0.95 eV"}, "conduction offset": {"bar": "missed, with a mean error in a change of 0.70 eV, against a bar of 0.35 and 1.42 for predicting no change", "least_change_taken_as_resolved": "0.95 eV"}}}, "known_limit": "Our DFT code often warns that a k-mesh, which is shifted off Γ, lacks the crystal's symmetry. For 107 bulk crystals with that warning, the HSE06 gaps were within 0.1 eV of VASP's. Its effect on the slabs is untested.", "warnings": ["Nothing tests how far the two crystals would react in time, or whether this interface could be grown. Other faces, endings or oxygen contents can give very different values."], "caution": "Some of these results are doubtful; see the notes after them.", "substrate": {"formula": "InAs", "space_group": "F-43m", "lattice_lengths_A": [6.088, 6.088, 6.088], "face": "(111)A", "cells_in_the_ending": 4, "outer_planes_before_relaxing": "In₃, As₄ at 0.9 Å", "on_the_relaxed_bare_face": "each element's outermost atom lies at a depth of 0.0 Å for In and 0.1 Å for As", "hse06_gap_eV": 0.29, "r2scan_rvv10_gap_without_spin_orbit_coupling_eV": 0.12, "spin_orbit_coupling_included": true, "bare_ionisation_energy_eV": 4.5, "bare_electron_affinity_eV": 4.21}, "film": {"formula": "Al5C3N", "space_group": "P6_3/mmc", "lattice_lengths_A": [3.322, 3.322, 20.757], "face": "(0001)", "cells_in_the_ending": 1, "outer_planes_before_relaxing": "AlC, Al at 2.2 Å", "on_the_relaxed_bare_face": "each element's outermost atom lies at a depth of 0.0 Å for Al, 0.3 Å for C and 8.4 Å for N", "note": "The lattice lengths are the unstrained crystal's, and the bare levels the strained film's.", "hse06_gap_eV": 2.3, "r2scan_rvv10_gap_without_spin_orbit_coupling_eV": 1.8, "spin_orbit_coupling_included": false, "bare_ionisation_energy_eV": 4.58, "bare_electron_affinity_eV": 2.28}, "fit": "7 cells of Al₅C₃N(0001) on 4 of InAs(111)A, with [41-50] along [10-1], in 64.2 Å² and 182 atoms; the film is strained by −2.1% and −2.1% in the plane and +1.0% along its normal", "values": {"valence_offset_eV": -0.76, "conduction_offset_eV": 1.25, "work_of_separation_J_per_m2": 0.6, "shortest_distance_across_A": 2.73, "interface_dipole_eV": -0.68, "alignment": "straddling (type I), with the lower conduction edge in InAs and the higher valence edge in InAs"}, "standard_errors": {}, "definitions": {"valence_offset_eV": "The film's valence edge less the substrate's.", "conduction_offset_eV": "The film's conduction edge less the substrate's.", "work_of_separation_J_per_m2": "The energy to part the interface into two relaxed slabs, with the film still strained.", "shortest_distance_across_A": "The shortest distance between an atom of the substrate and one of the film.", "interface_dipole_eV": "How far joining raises the film's levels against the substrate's, from where a common vacuum level puts them."}, "search": ["the learned potential PET-MAD, with D3's dispersion, relaxed 64 placings of 4 pairs of endings, and has a work of separation of 0.57 J/m² for this one", "InAs(111)A is made neutral by a partly filled outer plane, and ends, before relaxing and in 4 cells of its face, in In₃, As₄ at 0.9 Å", "Al₅C₃N ends, before relaxing and in one cell of its face, in AlC, Al at 2.2 Å"], "other_endings": ["in the same DFT with Al₅C₃N ending in AlN, AlC at 2.1 Å, which ranks 0.17 J/m² behind: valence offset −0.68 eV, conduction offset +1.33 eV, dipole −0.13 eV and work of separation 0.44 J/m², with a bare ionisation energy of 5.04 eV for Al₅C₃N and N–In nearest across (its joined cell's furthest atom, of In, moved 0.74 Å)", "in the same DFT with InAs ending in As, In₄ at 2.6 Å, which ranks 0.18 J/m² behind: valence offset −0.65 eV, conduction offset +1.36 eV, dipole −1.30 eV and work of separation 0.57 J/m², with a bare ionisation energy of 5.23 eV for InAs and C–As nearest across (its joined cell's furthest atom, of As, moved 2.68 Å; less sure, for a rearranged joined cell and a rearranged bare slab)"], "bonding": "shortest distance across 2.73 Å (C–In, the film's atom first); contacts within 1.17 times their covalent radii and 0.7 Å of both atoms' shortest: Al–In 4.7 per nm² at 2.92–2.93 Å", "structure": {"cell_A": [[8.609, 0.0, 0.0], [-4.305, 7.456, 0.0], [0.0, 0.0, 57.6]], "symbols": "In As As As As In In In In As As As As In In In In As As As As In In In In As As As As In In In In As As As As In In In In As As As As In In In In As As As As In In In Al N Al C Al C Al C Al Al N Al C Al C Al C Al Al N Al C Al C Al C Al Al N Al C Al C Al C Al Al N Al C Al C Al C Al Al N Al C Al C Al C Al Al N Al C Al C Al C Al Al N Al C Al C Al C Al Al N Al C Al C Al C Al Al N Al C Al C Al C Al Al N Al C Al C Al C Al Al N Al C Al C Al C Al Al N Al C Al C Al C Al Al N Al C Al C Al C Al", "substrate_atoms": 56, "positions_from_the_learned_potential_A": [[0.0, 7.45, 6.59], [2.04, 6.27, 8.09], [4.3, 2.35, 8.09], [-2.03, 6.27, 8.1], [-0.0, 2.48, 7.62], [0.0, 0.14, 8.79], [-2.02, 3.65, 8.79], [0.01, 7.45, 9.43], [2.02, 3.65, 8.79], [4.31, 7.45, 11.49], [6.46, 3.73, 11.49], [4.3, 0.0, 11.92], [2.16, 3.73, 11.49], [2.15, 1.24, 12.45], [-0.0, 4.97, 12.45], [6.46, 1.24, 12.45], [4.3, 4.97, 12.45], [2.15, 1.24, 15.09], [-0.0, 4.97, 15.09], [6.46, 1.24, 15.09], [4.3, 4.97, 15.09], [4.3, 2.49, 15.96], [2.15, 6.21, 15.96], [0.0, 2.49, 15.96], [-2.15, 6.21, 15.96], [4.3, 2.49, 18.6], [2.15, 6.21, 18.6], [0.0, 2.49, 18.6], [-2.15, 6.21, 18.6], [-2.15, 3.73, 19.48], [4.3, 7.46, 19.48], [2.15, 3.73, 19.48], [-0.0, 7.46, 19.48], [-2.15, 3.73, 22.12], [4.3, 7.46, 22.12], [2.15, 3.73, 22.12], [-0.0, 7.46, 22.12], [0.0, 4.97, 22.99], [2.15, 1.24, 22.99], [4.3, 4.97, 22.99], [6.46, 1.24, 22.99], [0.0, 4.97, 25.66], [2.16, 1.26, 25.62], [4.32, 4.96, 25.62], [6.44, 1.24, 25.62], [2.19, 6.22, 26.5], [4.31, 2.49, 26.51], [-2.17, 6.25, 26.5], [-0.02, 2.46, 26.5], [2.41, 6.47, 29.13], [4.29, 2.49, 29.16], [-2.5, 6.32, 29.13], [0.08, 2.15, 29.14], [-1.92, 3.76, 29.51], [-0.1, 7.23, 29.51], [2.0, 3.93, 29.52], [4.31, 2.49, 50.88], [5.54, 3.91, 51.01], [5.54, 3.91, 48.96], [4.31, 2.49, 48.63], [4.31, 2.49, 46.72], [5.54, 3.91, 45.72], [6.15, 2.14, 44.72], [6.15, 2.14, 42.81], [5.54, 3.91, 42.5], [6.15, 2.14, 40.48], [5.54, 3.91, 40.48], [5.54, 3.91, 38.47], [6.15, 2.14, 38.16], [6.18, 2.13, 36.26], [5.56, 3.92, 35.27], [4.31, 2.49, 34.38], [4.31, 2.49, 32.51], [5.45, 3.93, 32.17], [1.23, 1.42, 50.88], [2.46, 2.85, 51.01], [2.46, 2.85, 48.96], [1.24, 1.43, 48.63], [1.23, 1.43, 46.72], [2.46, 2.85, 45.72], [3.08, 1.07, 44.72], [3.08, 1.07, 42.81], [2.46, 2.85, 42.5], [3.08, 1.07, 40.48], [2.46, 2.85, 40.48], [2.46, 2.85, 38.47], [3.08, 1.07, 38.16], [3.07, 1.05, 36.26], [2.45, 2.86, 35.27], [1.21, 1.39, 34.25], [1.23, 1.38, 32.35], [2.49, 2.76, 32.17], [-0.61, 6.75, 50.88], [4.92, 0.72, 51.01], [4.92, 0.72, 48.96], [-0.61, 6.75, 48.63], [-0.61, 6.75, 46.72], [4.92, 0.72, 45.72], [1.23, 6.4, 44.72], [1.23, 6.4, 42.81], [4.92, 0.72, 42.5], [1.23, 6.4, 40.48], [4.92, 0.72, 40.48], [4.92, 0.72, 38.47], [1.23, 6.4, 38.16], [1.22, 6.39, 36.23], [4.92, 0.7, 35.27], [-0.63, 6.78, 34.2], [-0.59, 6.78, 32.19], [4.98, 0.78, 32.17], [6.77, 0.36, 50.88], [-0.61, 1.78, 51.01], [-0.61, 1.78, 48.96], [6.77, 0.36, 48.63], [6.77, 0.36, 46.72], [-0.61, 1.78, 45.72], [0.0, 0.01, 44.72], [0.0, 0.01, 42.81], [-0.61, 1.78, 42.5], [0.0, 0.01, 40.48], [-0.61, 1.78, 40.48], [-0.61, 1.78, 38.47], [0.0, 0.01, 38.16], [0.0, 0.0, 36.25], [-0.61, 1.79, 35.26], [6.81, 0.36, 34.26], [6.8, 0.38, 32.35], [-0.58, 1.75, 31.86], [4.92, 5.69, 50.88], [-2.46, 7.11, 51.01], [-2.46, 7.11, 48.96], [4.92, 5.69, 48.63], [4.92, 5.69, 46.72], [-2.46, 7.11, 45.72], [-1.84, 5.33, 44.72], [-1.84, 5.33, 42.81], [-2.46, 7.11, 42.5], [-1.84, 5.33, 40.48], [-2.46, 7.11, 40.48], [-2.46, 7.11, 38.47], [-1.84, 5.33, 38.16], [-1.84, 5.32, 36.23], [-2.45, 7.1, 35.26], [4.91, 5.72, 34.26], [4.89, 5.7, 32.35], [-2.5, 7.08, 31.86], [-1.23, 3.55, 50.88], [0.0, 4.98, 51.01], [0.0, 4.98, 48.96], [-1.22, 3.56, 48.63], [-1.23, 3.56, 46.72], [0.0, 4.98, 45.72], [0.62, 3.2, 44.72], [0.62, 3.2, 42.81], [0.0, 4.98, 42.5], [0.62, 3.2, 40.48], [0.0, 4.98, 40.48], [0.0, 4.98, 38.47], [0.62, 3.2, 38.16], [0.62, 3.21, 36.23], [0.0, 4.98, 35.16], [-1.24, 3.52, 34.2], [-1.27, 3.55, 32.2], [0.0, 4.97, 32.06], [1.85, 4.62, 50.88], [3.08, 6.04, 51.01], [3.08, 6.04, 48.96], [1.85, 4.62, 48.63], [1.85, 4.62, 46.72], [3.08, 6.04, 45.72], [3.69, 4.27, 44.72], [3.69, 4.27, 42.81], [3.08, 6.04, 42.5], [3.69, 4.27, 40.48], [3.08, 6.04, 40.48], [3.08, 6.04, 38.47], [3.69, 4.27, 38.16], [3.68, 4.28, 36.26], [3.07, 6.04, 35.26], [1.89, 4.62, 34.2], [1.87, 4.59, 32.19], [3.08, 6.08, 31.86]], "relaxed_positions_A": [[0.0, 7.45, 6.59], [2.04, 6.27, 8.09], [4.3, 2.35, 8.09], [-2.03, 6.27, 8.1], [-0.0, 2.48, 7.62], [0.0, 0.14, 8.79], [-2.02, 3.65, 8.79], [0.01, 7.45, 9.43], [2.02, 3.65, 8.79], [4.31, 7.45, 11.49], [6.46, 3.73, 11.49], [4.3, 0.0, 11.92], [2.16, 3.73, 11.49], [2.15, 1.24, 12.45], [0.0, 4.97, 12.45], [6.46, 1.24, 12.45], [4.3, 4.97, 12.45], [2.15, 1.24, 15.09], [0.0, 4.97, 15.09], [6.46, 1.24, 15.09], [4.3, 4.97, 15.09], [4.3, 2.49, 15.96], [2.15, 6.21, 15.96], [0.0, 2.49, 15.96], [-2.15, 6.21, 15.96], [4.3, 2.49, 18.6], [2.15, 6.21, 18.6], [0.0, 2.49, 18.6], [-2.15, 6.21, 18.6], [-2.15, 3.73, 19.48], [4.3, 7.46, 19.48], [2.15, 3.73, 19.48], [0.0, 7.46, 19.48], [-2.15, 3.73, 22.12], [4.3, 7.46, 22.12], [2.15, 3.73, 22.12], [0.0, 7.46, 22.12], [0.0, 4.97, 22.99], [2.15, 1.24, 22.99], [4.3, 4.97, 22.99], [6.46, 1.24, 22.99], [-0.01, 4.98, 25.66], [2.16, 1.27, 25.61], [4.31, 4.95, 25.61], [6.43, 1.25, 25.62], [2.18, 6.22, 26.49], [4.31, 2.49, 26.57], [-2.18, 6.25, 26.49], [-0.01, 2.46, 26.49], [2.4, 6.46, 29.13], [4.3, 2.49, 29.25], [-2.53, 6.33, 29.13], [0.09, 2.17, 29.14], [-1.89, 3.79, 29.53], [-0.11, 7.2, 29.54], [1.98, 3.95, 29.55], [4.31, 2.49, 50.9], [5.54, 3.91, 51.04], [5.54, 3.91, 48.99], [4.31, 2.49, 48.65], [4.3, 2.49, 46.75], [5.53, 3.91, 45.75], [6.15, 2.13, 44.75], [6.15, 2.13, 42.83], [5.53, 3.91, 42.52], [6.15, 2.13, 40.51], [5.53, 3.91, 40.51], [5.53, 3.91, 38.49], [6.15, 2.13, 38.18], [6.18, 2.14, 36.28], [5.55, 3.92, 35.29], [4.31, 2.49, 34.39], [4.3, 2.49, 32.53], [5.44, 3.92, 32.16], [1.23, 1.42, 50.9], [2.46, 2.84, 51.04], [2.46, 2.84, 48.99], [1.23, 1.42, 48.65], [1.23, 1.42, 46.75], [2.46, 2.84, 45.75], [3.07, 1.07, 44.75], [3.07, 1.07, 42.83], [2.46, 2.84, 42.52], [3.07, 1.07, 40.51], [2.46, 2.84, 40.51], [2.46, 2.84, 38.49], [3.07, 1.07, 38.18], [3.06, 1.04, 36.28], [2.44, 2.85, 35.29], [1.21, 1.39, 34.27], [1.23, 1.39, 32.37], [2.5, 2.76, 32.16], [-0.61, 6.75, 50.9], [4.92, 0.71, 51.04], [4.92, 0.71, 48.99], [-0.61, 6.75, 48.65], [-0.62, 6.75, 46.75], [4.92, 0.71, 45.75], [1.23, 6.39, 44.75], [1.23, 6.39, 42.83], [4.92, 0.71, 42.52], [1.23, 6.39, 40.51], [4.92, 0.71, 40.51], [4.92, 0.71, 38.49], [1.23, 6.39, 38.18], [1.22, 6.4, 36.26], [4.92, 0.69, 35.29], [-0.63, 6.78, 34.21], [-0.59, 6.79, 32.21], [4.98, 0.79, 32.16], [6.77, 0.36, 50.9], [-0.61, 1.78, 51.04], [-0.61, 1.78, 48.99], [6.77, 0.36, 48.65], [6.76, 0.36, 46.75], [-0.62, 1.78, 45.75], [-0.0, 0.0, 44.75], [-0.0, 0.0, 42.83], [-0.62, 1.78, 42.52], [-0.0, 0.0, 40.51], [-0.62, 1.78, 40.51], [-0.62, 1.78, 38.49], [0.0, 0.0, 38.18], [-0.0, 0.0, 36.27], [-0.61, 1.79, 35.27], [6.8, 0.36, 34.27], [6.79, 0.38, 32.36], [-0.58, 1.75, 31.88], [4.92, 5.68, 50.9], [-2.46, 7.1, 51.04], [-2.46, 7.1, 48.99], [4.92, 5.68, 48.65], [4.92, 5.68, 46.75], [-2.46, 7.1, 45.75], [-1.85, 5.33, 44.75], [-1.85, 5.33, 42.83], [-2.46, 7.1, 42.52], [-1.85, 5.33, 40.51], [-2.46, 7.1, 40.51], [-2.46, 7.1, 38.49], [-1.84, 5.33, 38.18], [-1.84, 5.32, 36.26], [-2.45, 7.1, 35.27], [4.9, 5.71, 34.27], [4.89, 5.7, 32.37], [-2.5, 7.09, 31.88], [-1.23, 3.55, 50.9], [0.0, 4.97, 51.04], [0.0, 4.97, 48.99], [-1.23, 3.55, 48.65], [-1.23, 3.55, 46.75], [-0.0, 4.97, 45.75], [0.61, 3.2, 44.75], [0.61, 3.2, 42.83], [-0.0, 4.97, 42.52], [0.61, 3.2, 40.51], [-0.0, 4.97, 40.51], [-0.0, 4.97, 38.49], [0.62, 3.2, 38.18], [0.62, 3.21, 36.26], [0.0, 4.97, 35.18], [-1.24, 3.53, 34.21], [-1.27, 3.55, 32.22], [-0.0, 4.97, 32.04], [1.85, 4.62, 50.9], [3.08, 6.04, 51.04], [3.08, 6.04, 48.99], [1.85, 4.62, 48.65], [1.84, 4.62, 46.75], [3.07, 6.04, 45.75], [3.69, 4.26, 44.75], [3.69, 4.26, 42.83], [3.07, 6.04, 42.52], [3.69, 4.26, 40.51], [3.07, 6.04, 40.51], [3.07, 6.04, 38.49], [3.69, 4.26, 38.18], [3.67, 4.28, 36.28], [3.07, 6.03, 35.27], [1.87, 4.62, 34.21], [1.87, 4.58, 32.21], [3.08, 6.09, 31.88]], "largest_force_eV_per_A": 0.015}, "notes_on_the_results": {"warnings": ["InAs's bare levels, and so the dipole, are those of its partly filled plane, and may be far from a real surface's. So may the line-up, where the crystals hardly bond.", "r²SCAN all but closes InAs's gap, so its edges are less sure.", "In the slab of Al₅C₃N, the elements' potentials have shifted from the bulk's by amounts that differ by 0.32 eV, and their mean places its edges."]}, "run_times": ["structure search with the learned potential PET-MAD and D3 (182 atoms): 619 s on 16 vCPUs (AMD EPYC).", "r²SCAN+rVV10 potentials and edges of a bulk crystal in our DFT code, 2 runs (2 to 18 atoms): 4 to 10 s each on 16 vCPUs (AMD EPYC).", "HSE06 band edges of a bulk crystal in our DFT code, 2 runs (2 to 18 atoms): 6 to 8 s each on 16 vCPUs (AMD EPYC).", "r²SCAN+rVV10 relaxation of a slab in our DFT code, 7 runs (56 to 182 atoms): 43 to 334 s each on 16 vCPUs (AMD EPYC, Intel Xeon).", "r²SCAN+rVV10 single point of a slab in our DFT code, 7 runs (56 to 182 atoms): 71 to 481 s each on 16 vCPUs (AMD EPYC)."]}